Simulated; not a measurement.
{"property": "how strain changes a point defect's energies", "host": "zinc-blende InP", "formula": "InP", "defect": "C on a site of P paired with Sn on a site of In", "symbol": "C_P–Sn_In", "method": "Plane-wave PAW DFT, in a supercell of 256 sites with one k-point away from Γ, Gaussian smearing of 0.01 eV and no symmetry, at 0 K and without vibrations, dispersion or spin–orbit coupling. Each charge starts from its own lowest site, structure and spin, which a search of many sites, rebonded shapes and random moves had found in r²SCAN and HSE06, without strain and with an older build. HSE06 relaxed the atoms to 0.005 eV/Å without strain, and to 0.01 at each strain of the series. DD-r²SCAN and r²SCAN each moved the atoms again, without strain. Each method has its own lattice and elastic constants, and its cutoff's middle is 390 eV in HSE06, 450 eV in DD-r²SCAN and 450 eV in r²SCAN. DD-r²SCAN is a dielectric-dependent global hybrid on r²SCAN, whose 10.3% of exact exchange is the inverse of r²SCAN's optical permittivity. Each relaxed cell was searched for lower electronic states. A strained one starts from the unstrained structure and magnetic order, so another form may come lower under strain. Dipoles come from the stress less the perfect supercell's, averaged over the defect's own symmetry.", "known_error": "Against measurements, and as a share of their mean size, HSE06 missed the volumes of 12 dopants in Si, Ge, GaAs and diamond by 20% on average, the pressure shifts of 16 levels in Si, Ge, GaAs and InP by 19%, and the traceless dipoles of 6 defects in Si and diamond by 26%, with every clear sign right. Most of those levels' shifts are largely the band's own. No other host was checked, and so no oxide or nitride.", "definitions": "Strain and stress are positive in tension. The conventional cell's a lies along x and its b in the plane of x and y, and tensors are listed as xx, yy, zz, yz, xz and xy. The elastic dipole is minus the formation energy's slope in the strain, with the atoms' chemical potentials fixed. The relaxation volume is that energy's slope in the pressure, where 1 Å³ is 6.24 meV/GPa. It's the crystal's change of volume at a fixed number of sites. An atom's listed neighbours are only its nearest, and may leave out bonds that are over about a tenth longer. Under biaxial strain the crystal is a film on the named plane with a free face, and under uniaxial stress a bar along the named direction with free sides, both by linear elasticity. Slopes are for the printed orientation under each equivalent plane or direction. The series takes at each sign the one that lowers the energy most, as if the defect could turn.", "notes": [], "host_crystal": {"space_group": "F-43m", "a_b_c_Å": {"HSE06": [5.902, 5.902, 5.902], "DD-r²SCAN": [5.892, 5.892, 5.892], "r²SCAN": [5.907, 5.907, 5.907]}, "volume_per_atom_Å3": {"HSE06": 25.7, "DD-r²SCAN": 25.57, "r²SCAN": 25.76}, "bulk_modulus_GPa": {"HSE06": 69, "DD-r²SCAN": 71, "r²SCAN": 68}, "elastic_constants_in_HSE06_GPa": {"C11": 100, "C12": 54, "C44": 47}, "band_gap_eV": {"HSE06": 1.36, "DD-r²SCAN": 1.53, "r²SCAN": 1.03}, "gap_under_pressure_meV_per_GPa": {"HSE06": 88.5, "DD-r²SCAN": 87.7, "r²SCAN": 85.5}}, "states": [{"charge": 0, "net_spin_μB": 0, "structure_in_HSE06": {"point_group_within_0.04_Å": "3m", "in_words": "One Sn has 1 C at 2.18 Å and 3 P at 2.58 Å, and lies 0.31 Å from a site of In, which in the perfect crystal has 4 neighbours at a mean 2.56 Å. One C has 1 Sn at 2.18 Å and 3 In at 2.26 Å, and lies on a site of P, which in the perfect crystal has 4 neighbours at a mean 2.56 Å. The host's other largest moves are In by 0.32 Å, In by 0.32 Å and In by 0.32 Å.", "nearest_atoms_Å": ["Sn -0.63 -0.63 0.63", "C 0.63 0.63 -0.63", "In 1.95 -0.64 -1.95", "In -0.64 1.95 -1.95", "In 1.95 1.95 0.64", "P -2.21 -2.21 -0.65", "P -2.21 0.65 2.21", "P 0.65 -2.21 2.21"]}, "Bader_charges_and_volumes_in_HSE06": "Sn +1.21 e and 21.5 Å³; C -1.40 e and 18.5 Å³; the perfect host's In +0.99 e and 21.4 Å³; the perfect host's P -0.99 e and 30.0 Å³", "elastic_dipole_eV": {"HSE06": [-10.2, -10.2, -10.2, 0.2, 0.2, -0.2], "DD-r²SCAN": [-10.1, -10.1, -10.1, 0.2, 0.2, -0.2], "r²SCAN": [-9.7, -9.7, -9.7, 0.2, 0.2, -0.2]}, "relaxation_volume_Å3": {"HSE06": -23.5, "DD-r²SCAN": -22.9, "r²SCAN": -22.8}, "slopes_of_the_formation_energy": {"meV_per_%_of_biaxial_strain": {"(0 0 1), (0 1 0), (1 0 0)": {"HSE06": 95, "DD-r²SCAN": 92, "r²SCAN": 88}}, "meV_per_%_of_strain_under_uniaxial_stress": {"[1 1 0], [1 0 -1], [0 1 -1]": {"HSE06": 49, "DD-r²SCAN": 48, "r²SCAN": 46}, "[1 -1 0], [0 1 1], [1 0 1]": {"HSE06": 44, "DD-r²SCAN": 43, "r²SCAN": 42}}}}], "agreement_of_the_methods": "Each of the defect's volumes and slopes has 3 methods. Of the 4 that aren't close to zero, they agree on every sign, and their range is a median 6% of the largest size.", "series_in_HSE06": {"hydrostatic_pressure": {"volume_change_%": [-1.5, 0.0, 1.5], "pressure_GPa": [1.08, 0.0, -1.0], "band_gap_eV": [1.456, 1.364, 1.272], "charge_0": {"change_in_formation_energy_meV": [-156, 0, 150], "mean_distance_from_Sn_to_its_1_nearest_C_Å": [2.172, 2.182, 2.193], "mean_distance_from_C_to_its_1_nearest_Sn_Å": [2.172, 2.182, 2.193]}}, "biaxial_strain_on_(0 0 1)_unless_another_is_named": {"strain_%": [-2.0, -1.0, 0.0, 1.0, 2.0], "stress_GPa": [-2.05, -0.99, 0.0, 0.94, 1.82], "volume_change_per_unit_strain": 0.93, "band_gap_eV": [1.398, 1.384, 1.364, 1.24, 1.119], "charge_0": {"change_in_formation_energy_meV": [-190, -95, 0, 94, 188], "mean_distance_from_Sn_to_its_1_nearest_C_Å": [2.17, 2.176, 2.182, 2.189, 2.196], "mean_distance_from_C_to_its_1_nearest_Sn_Å": [2.17, 2.176, 2.182, 2.189, 2.196]}}, "uniaxial_stress_along_[1 1 0]_unless_another_is_named": {"strain_%": [-1.0, 0.0, 1.0], "stress_GPa": [-0.97, 0.0, 0.94], "volume_change_per_unit_strain": 0.46, "band_gap_eV": [1.339, 1.364, 1.302], "charge_0": {"direction": ["[1 1 0]", null, "[1 -1 0]"], "change_in_formation_energy_meV": [-49, 0, 44], "mean_distance_from_Sn_to_its_1_nearest_C_Å": [2.176, 2.182, 2.182], "mean_distance_from_C_to_its_1_nearest_Sn_Å": [2.176, 2.182, 2.182]}}}, "run_times": ["HSE06 relaxation and search for lower states of the perfect supercell, in the DFT code (256 atoms): 72 s on one H200.", "HSE06 relaxation and search for lower states, in the DFT code (256 atoms): 73 s on one H100.", "HSE06 relaxations and searches for lower states under strain of the perfect supercell, in the DFT code, 4 runs (256 atoms): 112 to 225 s each on one H200.", "HSE06 relaxations and searches for lower states under strain, in the DFT code (256 atoms): 569 s on one H100.", "DD-r²SCAN relaxation and search for lower states of the perfect supercell, in the DFT code (256 atoms): 83 s on one H200.", "DD-r²SCAN relaxation and search for lower states, in the DFT code (256 atoms): 165 s on one H100.", "r²SCAN relaxation and search for lower states of the perfect supercell, in the DFT code (256 atoms): 167 s on 32 vCPUs (AMD EPYC).", "r²SCAN relaxation and search for lower states, in the DFT code (256 atoms): 353 s on 32 vCPUs (AMD EPYC 9755)."]}